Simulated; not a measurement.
{"property": "binding of a point defect to a dislocation", "host": "Nb", "host_structure": "bcc", "dislocation": "1/2⟨111⟩ screw dislocation", "burgers_vector": "1/2⟨111⟩, 2.83 Å long", "line": "⟨111⟩", "defect": "Fe in place of Nb", "series": ["Substitutes for Nb, and its vacancy, at the 1/2⟨111⟩ screw dislocation in Nb, by defect", "Fe in place of Nb at the dislocations of Nb, by dislocation", "Substitutional Fe at the 1/2⟨111⟩ screw dislocation in bcc elements, by host"], "definition": "The defect's energy in the perfect crystal less that at its best place found at the core, each over the same cell without it, so that a positive value means attraction. The defect is defined by the atoms added and removed, and may take any shape.", "cell": "A periodic cell of 405 atoms, 8.5 Å long along the line, has two straight dislocations of opposite sign. Each lies 20 Å from the nearest other, and the cell was strained to cancel its mean normal stresses across the line, which leaves shear stresses of up to 0.1 GPa. One dislocation takes the defect.", "method": "Plane-wave PAW DFT in our DFT code, at 0 K, with no vibrations or spin–orbit coupling. Every run has a cutoff of 330 eV (the middle of its fade, and below the program's default for many elements) and Gaussian smearing of 0.25 eV. PBEsol relaxed the structures, at its own lattice. The values in r²SCAN and RPBE are single points on those, scaled to each one's own volume. Each supercell's energy follows our DFT code's search for lower electronic states, magnetic ones included. The reference is a perfect supercell of 216 atoms with the same length along the line. Forces are under 0.02 eV/Å, with the atoms over 11 Å across the line from the defect held, on a 1×1×2 k-mesh that is shifted by a quarter step. Half-shifted meshes of 2×2×7 and 3×3×7 in the two cells, run from the same moments with no new search, change PBEsol's binding by +0.02 eV, which is added to each method's value. They also decide between places within 0.08 eV.", "search": "At the core the learned potential PET-OMat made 31 relaxations, from unlike sites and from random leaps. DFT relaxed 4 structures: the lowest of those and some sites picked for their strain or bonding. The perfect crystal was searched likewise, with 1 in DFT.", "known_errors": "This kind of calculation narrowly missed its check against measurements. r²SCAN gave 9 of 13 bindings within a factor of 1.5 (median error 18%), while H in Al, N in Fe, O in Ta and Ag in Al were 36 to 70% too weak. Differences between like cases had 13 of 16 signs right, but a median error of 53%, where 50% was allowed. That covers only the hosts Al, Fe, Ni, Cu, Ag, Ta and W. In a test with embedded-atom potentials, this cell bound a vacancy 1% more strongly in W and 7% more strongly in Fe than a cell over twice as wide. In 5 DFT repeats, a line at least half as long again changed the binding by 0.015 eV (3%) on average. In 11 random cases, a search twice as wide and from another seed changed none by over 0.03 eV (3%). On nine bindings in Al, Cu, Mo and W, eight of them in smaller cells, r²SCAN in VASP differed by 0.012 eV (2%) on average, and by at most 0.035 eV (9%). On 27 in Al, Nb and Ta it differed by 0.029 eV (4%) on average, and most for Fe, whose moments differed too: by 0.12 eV (14%) in Ta, and by 0.23 eV in Nb, where our DFT code found no binding. In 58 tests of r²SCAN, PBEsol and RPBE on small cells, these settings gave forces within 0.5% of those at 600 eV with the default cores.", "doubts": ["Some of these results are doubtful; see the notes after them."], "binding_energy_eV": {"PBEsol": -0.02, "r²SCAN": 0.01, "RPBE": 0.0}, "second_code": {"about": "r²SCAN single points on the same structures and k-points, in VASP at 520 eV with its own PAW files and from the same starting moments, without the finer meshes' correction.", "binding_eV": {"our DFT code": -0.01}}, "by_place": {"about": "PBEsol's binding at each unlike place that it relaxed, on the relaxations' mesh, plus the finer meshes' change of the best place's binding. So the other rows can be 0.1 eV off.", "columns": ["x from the core's middle (Å)", "y", "the clean site's volume (% over the crystal's)", "nearest atoms", "binding (eV)"], "rows": [[1.5, 8.8, -0.6, "14 Nb at 2.65–3.31 Å", -0.02], [9.7, -9.7, 0.1, "14 Nb at 2.71–3.26 Å", 0.0, "between the dislocations"], [-2.7, 1.8, 0.8, "12 Nb at 2.57–3.21 Å", -0.1], [-1.2, -0.8, 2.8, "9 Nb at 2.51–3.10 Å", -0.19]]}, "structures_in_PBEsol": {"about": "Of the main states. Atoms are given in Å from the guest, with z along the line, and at the core y normal to {110}. The crystal's nearest neighbours are 2.83 Å apart. A Löwdin charge depends on its basis, and suits only a comparison of the two places.", "clean_core": {"atoms_unlike_the_crystal's_by_common_neighbour_analysis_in_2.83_ang_of_line": {"other": 3}}, "at_the_core": {"ang_from_the_core's_middle": 8.9, "clean_site's_Voronoi_volume_percent_over_the_crystal's": -0.6, "nearest_atoms": "14 Nb at 2.65–3.31 Å", "ang_off_its_site": 0.0, "host_atoms_that_moved_over_0.3_bonds": 0, "Lowdin_charge_e": 0.35, "moment_added_to_the_cell_muB": 0.0, "atoms": ["Fe 0.00 0.00 0.00", "Nb -2.53 0.00 -0.77", "Nb 2.53 -0.01 0.78", "Nb 0.00 0.00 -2.76", "Nb 0.00 0.00 2.76", "Nb 1.27 2.28 -0.99", "Nb -1.27 2.28 0.99", "Nb -1.27 -2.28 1.00", "Nb 1.27 -2.29 -1.01", "Nb -1.30 -2.32 -1.79", "Nb 1.30 -2.33 1.79", "Nb 1.30 2.32 1.81", "Nb -1.30 2.32 -1.81", "Nb 2.60 -0.01 -2.02", "Nb -2.61 0.00 2.04"]}, "in_the_perfect_crystal": {"nearest_atoms": "14 Nb at 2.74–3.25 Å", "ang_off_its_site": 0.0, "host_atoms_that_moved_over_0.3_bonds": 0, "Lowdin_charge_e": 0.34, "moment_added_to_the_cell_muB": 0.0, "atoms": ["Fe 0.00 0.00 0.00", "Nb -1.29 -2.24 0.92", "Nb 1.29 2.24 -0.92", "Nb -2.59 0.00 -0.92", "Nb 1.30 -2.24 -0.92", "Nb -1.29 2.24 0.92", "Nb 2.59 0.00 0.92", "Nb 0.00 0.00 2.76", "Nb 0.00 0.00 -2.76", "Nb -1.32 -2.29 -1.88", "Nb 1.32 2.29 1.88", "Nb 1.33 -2.29 1.88", "Nb -2.65 0.00 1.88", "Nb -1.32 2.30 -1.88", "Nb 2.65 0.00 -1.89"]}}, "notes_on_the_results": {"doubts": ["The defect is hardly bound or is repelled, so the value is only that of the best place tried, 9 Å from the core's middle, and would tend to zero farther out."]}, "run_times": ["PBEsol relaxation of the host alone in the dipole's cell, with a search for lower electronic states, in our DFT code (405 atoms): 86 s on one H200.", "a search of a defect's sites and shapes, with the learned potential PET-OMat, 2 runs (216 to 405 atoms): 73 to 81 s each on 16 vCPUs (AMD EPYC).", "PBEsol relaxation of the defect in the dipole's cell, with a search for lower electronic states, in our DFT code, 4 runs (405 atoms): 83 to 196 s each on one H100.", "PBEsol single point of the host alone in the dipole's cell, on a finer mesh, in our DFT code (405 atoms): 27 s on one H200.", "PBEsol single point of the defect in the dipole's cell, on a finer mesh, in our DFT code, 2 runs (405 atoms): 32 s each on one H100.", "r²SCAN single point of the defect in the dipole's cell, with a search for lower electronic states, in our DFT code (405 atoms): 70 s on one H100.", "r²SCAN single point of the host alone in the dipole's cell, with a search for lower electronic states, in our DFT code (405 atoms): 124 s on one H100.", "RPBE single point of the defect in the dipole's cell, with a search for lower electronic states, in our DFT code (405 atoms): 78 s on one H100.", "RPBE single point of the host alone in the dipole's cell, with a search for lower electronic states, in our DFT code (405 atoms): 76 s on one H200.", "PBEsol relaxation of the host alone in the perfect supercell, with a search for lower electronic states, in our DFT code (216 atoms): 707 s on 16 vCPUs (AMD EPYC).", "PBEsol relaxation of the defect in the perfect supercell, with a search for lower electronic states, in our DFT code (216 atoms): 28 s on one H100.", "PBEsol single point of the host alone in the perfect supercell, on a finer mesh, in our DFT code (216 atoms): 22 s on one H200.", "PBEsol single point of the defect in the perfect supercell, on a finer mesh, in our DFT code (216 atoms): 22 s on one H100.", "r²SCAN single point of the defect in the perfect supercell, with a search for lower electronic states, in our DFT code (216 atoms): 26 s on one H100.", "r²SCAN single point of the host alone in the perfect supercell, with a search for lower electronic states, in our DFT code (216 atoms): 1,597 s on 16 vCPUs (AMD EPYC).", "RPBE single point of the defect in the perfect supercell, with a search for lower electronic states, in our DFT code (216 atoms): 29 s on one H100.", "RPBE single point of the host alone in the perfect supercell, with a search for lower electronic states, in our DFT code (216 atoms): 891 s on 16 vCPUs (AMD EPYC)."]}